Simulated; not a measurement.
{"formula": "ScNb4Te8", "space_group": "P6_3/mmc", "property": "plasma frequency and Fermi velocity", "method": {"name": "r²SCAN+rVV10", "program": "The DFT code and BoltzTraP2 26.3.1", "known_error": "In our tests on 28 metals, its plasma frequencies missed the measured ones by 13% in the median and were mostly too high, most of all in the magnets Fe and FeSn, at 1.7 and 2.6 times the measured."}, "notes": ["BoltzTraP2 interpolated the bands from 180 irreducible k-points. The sums over the Fermi surface are at 300 K, without spin–orbit coupling. The plasma frequency is Drude's, unscreened. All electrons are taken to have one mean free path λ, which isn't calculated. Correlations that make electrons heavier are left out."], "values": {"plasma_frequency_eV": 1.64, "rms_fermi_velocity_1e5_m_per_s": 2.57, "resistivity_times_mean_free_path_1e-16_ohm_m2": 50.8, "lowest_plasma_frequency_eV": 1.27, "highest_plasma_frequency_eV": 1.79, "resistivity_times_mean_free_path_along_best_axis_1e-16_ohm_m2": 41.4, "resistivity_times_mean_free_path_along_worst_axis_1e-16_ohm_m2": 93.7}, "structure": {"cell": {"a": 7.471, "c": 14.268}, "sites": [["Sc", "2a", 0, 0, 0], ["Nb", "2b", 0, 0, 0.25], ["Nb", "6h", 0.4882, 0.9764, 0.25], ["Te", "4f", "1/3", "2/3", 0.1159], ["Te", "12k", 0.1703, 0.3406, 0.6271]], "relaxed_in": "r²SCAN+rVV10", "starting_structure": "a guess, made by putting other elements into another crystal's structure, and relaxing or resizing it with learned potentials"}, "ground_state": {"method": "r²SCAN+rVV10", "program": "dft", "energy_above_hull_meV_per_atom": 0, "magnetic_order": "none"}, "notes_on_the_results": {"notes": ["The plasma frequency is 1.79 eV in the ab plane and 1.27 along c, with a root mean square of 1.64. On their own k-mesh, these sums have 0.41 states per eV and atom at the Fermi level.", "The resistivity times λ is 41.4 × 10⁻¹⁶ Ω m² in the ab plane and 93.7 along c, with a harmonic mean of 50.8."]}, "run_times": {"this_property": ["r²SCAN+rVV10 single point with band energies, 7 runs (26 atoms, 81 k-points): from 26 s (bands at 24 k-points) to 5.8 min (bands at 320 k-points) on 16 vCPUs (Intel Xeon), summing to 19 min.", "BoltzTraP2, band interpolation and Boltzmann transport, 4 runs (26 atoms): from 2 s (6 bands, 24 irreducible k-points) to 2 s (6 bands, 180 irreducible k-points) on 4 vCPUs (AMD EPYC), summing to 8 s.", "Together these used 5.1 vCPU-hours."]}}